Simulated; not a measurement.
{"material": "amorphous As₄₃Si₈Se₂₆.₉S₂₂.₁", "family": "chalcogenide glasses", "design": {"Ge": 0, "As": 43, "Sb": 0, "Si": 8, "Ga": 0, "chalcogens": {"Se": 55, "S": 45}}, "nominal_atomic_percent": {"As": 43, "Si": 8, "Se": 26.95, "S": 22.05}, "method": "One small cell of this glass, which a learned potential quenched from the melt. r²SCAN-D3 in the DFT code relaxed the atoms without spin, in a cell whose volume the potential had set, and HSE06 was run on the result. A gap lies between a cell's highest filled and lowest empty levels at Γ. The gap without tail states leaves about four orbitals per hundred atoms out of each band. The formation energy is from the elements' crystals, with no correction. The quench is many orders of magnitude faster than any real melt's, and the glass has no hydrogen or pores, so a deposited film may be denser or lighter. This composition may crystallise or unmix when it is really melted. In tests r²SCAN-D3 lowered the potential's resting cells by 20 to 75 meV/atom, so the potential's structures are approximate.", "check_against_measurements": "None of these values has been checked against measurements.", "atoms_in_the_cell": {"As": 34, "S": 17, "Se": 21, "Si": 7}, "shows_crystalline_order": false, "formation_energy_ev_per_atom": -0.113, "r2scan_gap_ev": 0.869, "r2scan_gap_without_tail_states_ev": 1.741, "hse06_gap_ev": 1.204, "hse06_gap_without_tail_states_ev": 2.207, "relaxation": {"converged": true, "steps": 50, "energy_change_ev": -2.729, "largest_force_left_ev_per_angstrom": 0.054}, "structure_from_the_learned_potential": {"cubic_cell_side_angstrom": 13.245, "positions_angstrom": {"As": [[7.762, 7.819, 11.963], [12.835, 2.848, 9.336], [7.497, 1.708, 6.779], [10.157, 11.208, 4.82], [11.143, 1.466, 4.362], [5.883, 12.028, 1.662], [10.6, 8.912, 7.719], [1.361, 10.073, 0.153], [8.991, 4.366, 4.837], [5.799, 1.26, 1.225], [10.099, 7.487, 4.339], [0.531, 8.307, 11.787], [3.186, 13.227, 7.833], [4.401, 2.176, 3.181], [10.735, 5.3, 3.309], [11.702, 11.903, 1.948], [9.262, 3.797, 11.664], [0.178, 12.313, 5.427], [8.777, 7.582, 8.846], [1.132, 1.223, 10.45], [7.55, 5.256, 8.188], [7.301, 9.281, 9.919], [11.375, 10.572, 11.73], [3.709, 6.965, 4.982], [12.961, 11.956, 13.059], [13.088, 0.28, 3.3], [2.207, 0.975, 0.561], [3.023, 4.633, 8.762], [12.377, 10.103, 5.034], [3.865, 9.738, 2.786], [2.655, 6.943, 11.58], [5.204, 8.966, 4.755], [0.668, 2.358, 7.073], [6.781, 3.603, 11.524]], "S": [[6.117, 11.284, 12.733], [8.86, 9.094, 0.28], [9.494, 5.751, 1.457], [3.721, 0.295, 4.271], [9.595, 4.263, 8.361], [8.157, 12.035, 1.879], [6.69, 12.929, 6.117], [7.717, 3.233, 3.34], [1.027, 2.328, 12.398], [4.732, 8.487, 1.075], [1.625, 4.409, 7.028], [6.446, 5.4, 10.186], [1.573, 5.336, 10.353], [5.433, 2.643, 6.445], [2.466, 5.815, 0.329], [2.034, 9.252, 8.42], [4.023, 10.443, 6.016]], "Se": [[2.368, 2.778, 2.116], [4.713, 5.62, 3.232], [11.103, 1.182, 9.47], [3.24, 1.972, 9.391], [9.527, 12.158, 11.679], [2.073, 7.93, 3.356], [11.266, 6.999, 6.393], [7.411, 1.377, 9.191], [11.153, 13.031, 6.236], [12.713, 9.86, 2.664], [2.844, 10.928, 11.654], [9.838, 7.121, 10.924], [5.363, 8.231, 8.879], [12.331, 3.224, 5.477], [4.314, 1.213, 12.65], [8.877, 10.048, 6.482], [9.363, 2.335, 0.306], [6.323, 4.67, 0.425], [12.674, 11.222, 9.748], [7.946, 6.537, 4.85], [4.692, 11.887, 9.161]], "Si": [[4.065, 9.949, 8.111], [8.279, 4.011, 1.462], [3.528, 6.922, 1.79], [8.186, 11.091, 13.201], [9.31, 2.56, 9.615], [4.776, 0.636, 6.115], [1.279, 9.985, 10.274]]}}, "structure_relaxed_by_dft": {"cubic_cell_side_angstrom": 13.245, "positions_angstrom": {"As": [[7.536, 7.645, 11.821], [13.047, 3.054, 9.22], [7.482, 1.653, 6.708], [9.906, 11.464, 5.031], [11.306, 1.287, 4.492], [5.946, 12.01, 1.859], [11.621, 8.889, 6.986], [1.459, 10.146, 0.114], [9.238, 3.994, 4.72], [5.357, 1.753, 1.439], [9.855, 7.245, 4.236], [0.637, 8.33, 11.789], [3.02, 13.067, 7.621], [4.111, 2.727, 3.425], [10.589, 5.202, 2.971], [11.633, 11.723, 2.105], [9.196, 3.633, 11.733], [0.825, 11.851, 5.335], [8.758, 7.416, 8.659], [1.367, 1.828, 10.707], [7.548, 5.177, 8.263], [7.211, 9.054, 9.685], [11.382, 10.443, 11.921], [4.024, 7.071, 4.728], [12.913, 11.873, 13.227], [13.221, 13.172, 3.533], [1.508, 1.603, 0.899], [3.238, 4.806, 8.814], [12.202, 10.479, 5.127], [4.35, 10.115, 2.598], [2.839, 7.235, 11.437], [5.505, 9.069, 4.616], [0.943, 2.216, 7.144], [6.808, 3.093, 11.365]], "S": [[6.114, 11.67, 12.855], [8.34, 8.917, 0.315], [8.931, 5.552, 1.454], [3.52, 0.721, 4.347], [9.643, 4.226, 8.384], [8.204, 11.694, 2.075], [6.543, 12.968, 6.031], [7.779, 2.836, 3.403], [0.665, 2.98, 12.526], [4.661, 8.732, 0.822], [2.047, 4.199, 6.958], [6.393, 5.016, 10.269], [1.623, 5.897, 10.048], [5.447, 2.684, 6.644], [2.83, 5.856, 0.049], [1.932, 9.557, 8.234], [4.083, 10.432, 5.819]], "Se": [[2.119, 3.41, 2.35], [5.168, 5.9, 2.929], [11.423, 1.296, 9.547], [3.503, 2.843, 10.142], [9.47, 11.932, 11.728], [2.168, 7.6, 3.261], [11.643, 6.813, 5.767], [7.723, 1.152, 9.154], [10.545, 0.061, 6.43], [12.102, 9.508, 2.859], [2.722, 11.157, 11.516], [9.688, 7.188, 10.829], [5.212, 8.201, 8.624], [12.455, 3.056, 5.577], [3.71, 0.957, 13.237], [9.371, 9.745, 6.666], [9.276, 2.009, 0.289], [6.072, 4.013, 0.425], [12.449, 11.069, 9.795], [7.997, 6.022, 5.259], [4.644, 11.956, 9.077]], "Si": [[4.039, 10.093, 7.962], [8.143, 3.595, 1.454], [3.652, 7.024, 1.617], [8.093, 10.997, 0.053], [9.503, 2.502, 9.649], [4.615, 0.729, 6.206], [1.224, 10.026, 10.223]]}}, "run_times": ["a learned potential's quench at 0.5 K/ps in LAMMPS, 4 melts to a run, 4 runs (400 to 401 atoms): 7,707 to 7,886 s each on 4 vCPUs (AMD EPYC).", "a learned potential's quench of 6 small cells in LAMMPS (78 atoms): 260 s on 4 vCPUs (AMD EPYC).", "r²SCAN-D3 relaxation, 6 runs (78 to 80 atoms): 137 to 705 s each on 16 vCPUs (AMD EPYC, Intel Xeon).", "r²SCAN-D3 single point, 6 runs (78 to 80 atoms): 8 to 18 s each on 16 vCPUs (AMD EPYC, Intel Xeon).", "HSE06 single point, 6 runs (78 to 80 atoms): 29 to 44 s each on 16 vCPUs (AMD EPYC, Intel Xeon)."]}